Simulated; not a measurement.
{"material": "amorphous Ge₃₂Sb₁₁Te₃₀.₂Se₂₆.₈", "family": "chalcogenide glasses", "design": {"Ge": 32, "As": 0, "Sb": 11, "Si": 0, "Ga": 0, "chalcogens": {"Te": 53, "Se": 47}}, "nominal_atomic_percent": {"Ge": 32, "Sb": 11, "Te": 30.21, "Se": 26.79}, "method": "One small cell of this glass, which a learned potential quenched from the melt. r²SCAN-D3 in the DFT code relaxed the atoms without spin, in a cell whose volume the potential had set, and HSE06 was run on the result. A gap lies between a cell's highest filled and lowest empty levels at Γ. The gap without tail states leaves about four orbitals per hundred atoms out of each band. The formation energy is from the elements' crystals, with no correction. The quench is many orders of magnitude faster than any real melt's, and the glass has no hydrogen or pores, so a deposited film may be denser or lighter. This composition may crystallise or unmix when it is really melted. In tests r²SCAN-D3 lowered the potential's resting cells by 20 to 75 meV/atom, so the potential's structures are approximate.", "check_against_measurements": "None of these values has been checked against measurements.", "atoms_in_the_cell": {"Ge": 26, "Sb": 10, "Se": 21, "Te": 24}, "shows_crystalline_order": false, "formation_energy_ev_per_atom": -0.054, "r2scan_gap_ev": 0.796, "r2scan_gap_without_tail_states_ev": 1.229, "hse06_gap_ev": 1.085, "hse06_gap_without_tail_states_ev": 1.569, "relaxation": {"converged": true, "steps": 28, "energy_change_ev": -3.867, "largest_force_left_ev_per_angstrom": 0.034}, "structure_from_the_learned_potential": {"cubic_cell_side_angstrom": 13.633, "positions_angstrom": {"Ge": [[1.319, 6.807, 5.6], [5.886, 6.93, 2.589], [3.57, 13.461, 1.761], [0.283, 3.451, 8.685], [2.802, 4.648, 11.855], [10.851, 7.924, 9.116], [0.641, 4.743, 2.04], [4.289, 13.34, 11.057], [11.822, 3.68, 7.217], [12.133, 0.42, 9.198], [0.431, 11.706, 11.84], [7.166, 0.756, 0.275], [3.21, 8.186, 0.927], [1.932, 0.38, 9.859], [3.583, 3.959, 8.051], [4.552, 9.967, 6.465], [7.591, 3.689, 2.346], [3.684, 10.582, 0.659], [8.762, 4.227, 0.275], [3.623, 13.373, 5.841], [10.445, 12.018, 3.946], [10.776, 10.706, 9.971], [8.351, 4.984, 4.256], [7.598, 9.296, 8.454], [6.093, 12.764, 8.087], [11.777, 5.338, 1.882]], "Sb": [[10.456, 13.386, 12.691], [6.579, 5.261, 7.444], [0.687, 10.469, 4.53], [0.573, 8.327, 0.468], [3.217, 8.661, 10.471], [7.581, 1.089, 2.956], [9.468, 8.982, 2.606], [11.206, 8.114, 5.117], [0.408, 1.239, 3.692], [8.562, 6.644, 12.682]], "Se": [[6.495, 0.182, 10.144], [13.558, 8.023, 3.707], [9.087, 7.721, 7.401], [5.806, 0.726, 6.38], [3.998, 11.661, 8.276], [7.261, 7.094, 4.556], [5.558, 3.696, 9.311], [0.796, 9.194, 11.58], [9.975, 13.36, 10.054], [4.37, 4.92, 6.044], [8.018, 3.526, 6.089], [5.096, 11.685, 2.245], [7.923, 11.401, 7.387], [3.751, 7.78, 3.214], [10.941, 3.439, 0.708], [11.256, 10.852, 2.05], [5.447, 8.316, 8.217], [8.181, 12.314, 13.347], [11.64, 11.001, 12.337], [10.719, 5.456, 4.16], [11.767, 1.184, 6.995]], "Te": [[2.184, 1.744, 7.501], [13.491, 2.02, 10.911], [7.985, 2.521, 12.147], [5.249, 4.542, 1.731], [0.26, 3.819, 4.794], [0.226, 12.045, 8.978], [10.947, 7.44, 0.369], [4.358, 6.894, 12.449], [0.523, 5.684, 12.972], [1.434, 11.95, 1.106], [1.873, 5.563, 9.336], [1.903, 9.27, 6.826], [4.486, 1.24, 13.333], [10.914, 5.64, 10.715], [4.73, 10.776, 11.879], [0.509, 2.236, 1.098], [9.76, 3.849, 9.055], [8.424, 9.623, 10.877], [12.717, 6.848, 7.33], [10.379, 0.932, 3.383], [6.975, 8.534, 0.785], [8.035, 11.051, 4.052], [3.309, 1.591, 3.7], [11.908, 11.103, 5.996]]}}, "structure_relaxed_by_dft": {"cubic_cell_side_angstrom": 13.633, "positions_angstrom": {"Ge": [[1.176, 7.254, 5.558], [5.801, 6.769, 2.655], [3.012, 13.422, 1.997], [13.314, 4.395, 7.767], [2.882, 4.41, 11.788], [11.103, 7.99, 9.27], [0.666, 4.542, 2.291], [4.159, 13.165, 11.111], [10.672, 3.637, 7.012], [11.881, 0.624, 9.045], [0.576, 11.345, 11.721], [7.154, 0.543, 0.493], [3.227, 8.011, 0.804], [1.359, 0.559, 10.429], [3.719, 3.855, 8.222], [4.646, 9.953, 6.516], [7.504, 3.556, 2.234], [3.66, 10.408, 0.708], [8.742, 4.158, 0.219], [3.886, 13.46, 6.116], [10.59, 12.577, 3.645], [10.718, 10.837, 9.718], [8.415, 4.899, 4.064], [7.714, 9.09, 8.552], [6.293, 12.601, 8.288], [11.833, 5.272, 1.784]], "Sb": [[10.422, 13.434, 12.611], [6.745, 5.227, 7.477], [1.129, 11.431, 4.463], [0.589, 8.019, 0.303], [3.395, 8.58, 10.513], [7.392, 1.021, 3.134], [9.895, 9.795, 1.879], [11.179, 8.69, 4.359], [0.879, 1.334, 4.787], [8.568, 6.603, 12.654]], "Se": [[6.436, 0.12, 10.322], [13.567, 8.094, 3.508], [9.359, 7.734, 7.536], [6.197, 0.515, 6.517], [4.236, 11.46, 8.45], [7.096, 6.817, 4.674], [5.737, 3.846, 9.471], [0.822, 8.718, 11.344], [9.822, 13.385, 9.972], [4.495, 4.726, 6.177], [8.27, 3.399, 5.935], [4.602, 11.534, 2.557], [7.934, 11.134, 7.366], [3.57, 7.492, 3.111], [10.992, 3.516, 0.453], [11.628, 11.841, 1.639], [5.545, 8.101, 8.202], [8.228, 12.176, 13.367], [11.705, 10.964, 12.065], [10.704, 5.555, 3.926], [11.256, 1.217, 6.835]], "Te": [[2.425, 1.576, 7.976], [12.811, 2.261, 10.785], [8.105, 2.171, 12.297], [5.136, 4.443, 1.771], [0.872, 4.299, 5.347], [0.1, 12.411, 8.744], [11.079, 7.368, 0.193], [4.447, 6.662, 12.437], [0.662, 5.102, 13.078], [1.114, 11.041, 0.879], [2.001, 5.505, 9.383], [1.827, 9.833, 6.665], [4.575, 0.883, 13.517], [10.901, 5.604, 10.689], [4.9, 10.631, 12.037], [13.587, 1.858, 2.188], [9.311, 3.826, 9.328], [8.485, 9.686, 10.93], [12.604, 6.908, 7.152], [10.234, 1.454, 3.132], [7.049, 8.335, 1.032], [8.33, 11.366, 3.79], [3.671, 1.57, 3.979], [12.07, 11.347, 5.489]]}}, "run_times": ["a learned potential's quench at 0.5 K/ps in LAMMPS, 4 melts to a run, 4 runs (399 to 400 atoms): 5,291 to 7,070 s each on 4 vCPUs (AMD EPYC).", "a learned potential's quench of 6 small cells in LAMMPS (78 atoms): 232 s on 4 vCPUs (AMD EPYC).", "r²SCAN-D3 relaxation, 6 runs (78 to 82 atoms): 100 to 365 s each on 16 vCPUs (AMD EPYC, Intel Xeon).", "r²SCAN-D3 single point, 6 runs (78 to 82 atoms): 10 to 20 s each on 16 vCPUs (AMD EPYC, Intel Xeon).", "HSE06 single point, 6 runs (78 to 82 atoms): 27 to 51 s each on 16 vCPUs (AMD EPYC, Intel Xeon)."]}